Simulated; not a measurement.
{"property": "nucleation of a metal on a surface: a small cluster, flat against heaped", "metal": "Ir", "atoms": 6, "substrate": "β-Si₃N₄(10-10) with 4.5 NH₂ and 4.5 NH per nm²", "series": ["Ir clusters on β-Si₃N₄(10-10) with 4.5 NH₂ and 4.5 NH per nm², by the number of atoms", "Clusters of 6 atoms on β-Si₃N₄(10-10) with 4.5 NH₂ and 4.5 NH per nm², by the metal", "Clusters of 6 Ir atoms, by the substrate"], "slab": "The slab was cut from the bulk crystal, with six planes of Si. Its lowest layers are held at the bulk's places, and their cut bonds are capped with H. Its top was annealed with the learned potential PET-MAD-S 1.6, and r²SCAN+rVV10 then chose among several forms. Its cell has 120 atoms.", "method": "Plane-wave PAW DFT, with a dipole correction, a 2×2 k-mesh and 0.03 eV of Gaussian smearing, from which the energies are extrapolated to none. r²SCAN+rVV10 (cutoff 570 eV) chose the structures. PBEsol (510 eV) and rev-vdW-DF2 (510 eV) relaxed those again wherever they give a value, with no wider search. All are on r²SCAN+rVV10's lattice. HSE06+D3(BJ) (510 eV) gives single points on r²SCAN+rVV10's structures. In the DFT code each final energy had a search for lower electronic states with collinear spins, which doesn't try every magnetic order. There is no spin–orbit, zero-point or thermal term, and no vibrations were calculated. The free atom is in each method's lowest state, which needn't be the real atom's.", "search": "The learned potentials PET-MAD-S v1.6.0 and PET-OMat-S v1.0.0 (with D3) and a third one relaxed 638 random, grown and altered starts, some of them as deep as the lone adatom, and any that split or came within 4.3 Å of its periodic image was dropped. r²SCAN+rVV10 at 450 eV on a 1×1 k-mesh shifted off Γ began to relax 25 of their low structures, and went on with 6, of which 3 had the full settings. A potential also chose some of the relaxations' steps, but every structure here ends on DFT's own forces (at most 0.06 eV/Å, or 0.08 in the other relaxed methods).", "definitions": "A cluster is heaped if an atom sits on top of others, or stands over 1.2 Å above one and clearly further from the slab, so an upright one counts. Any other is called flat, and can be tilted, puckered or even three-dimensional. Either may be a saddle. One under which a bond of the slab has parted counts apart, as reacted. Reactions, alloying and defects weren't searched for. But for their difference, the energies are of the lower of flat and heaped, and a positive binding is a gain.", "known_errors": "This method missed our own marks against measurements. In r²SCAN+rVV10, dimers' binding on metals had a median error of 47% (0.09 eV; always guessing the measured median gives 34%), too strong in 6 of 14, with the right sign in 10 of 11 changes over 0.1 eV. Lone atoms' binding, nearly all on metals, had a median error of 26% (0.53 eV; always guessing the measured median gives 15%), too strong in 21 of 26, with the right sign in 48 of 62 changes over 0.1 eV. Whether the flat cluster of six is the lower gave the observed wetting in 50 of 59 pairs, and wrongly said 'wets' in 9 and 'does not wet' in 0, while guessing that metals alone are wetted gets 50. No nitride, silica or passivated face was among these. A search of twice the effort from another seed, on 25 random pairs of this sort, ended over 0.1 eV lower for 8 of 129 structures and as much higher for 1 (by at most 1.2 eV, or 11% of that one's binding against free atoms). It found 6 forms that the first hadn't, and missed 3. With a denser mesh (and a metal one layer thicker) or a wider sheet, the binding per atom of 12 clusters of four against free atoms moved by at most 0.09 eV (2%). Heaped less flat moved by at most 0.11 eV (10% of its mean size), but for one case whose new search missed the lowest heap, by 2.0 eV.", "doubts": ["Some of these results are doubtful; see the notes after them."], "note": "Its flat form's atoms differ in height by 1.1 Å, so that form isn't a level layer. Its heaped form reaches 1.5 Å deeper than the flat one, into the surface or a hollow of it, and so isn't a mound on top.", "energies_eV": {"heaped less flat, for the whole cluster (positive if flat is lower)": {"r²SCAN+rVV10": -0.39, "PBEsol": -0.82, "rev-vdW-DF2": -0.3, "HSE06+D3(BJ)": -1.06}, "binding per atom, against lone adatoms": {"r²SCAN+rVV10": 2.29, "PBEsol": 2.15, "rev-vdW-DF2": 2.36, "HSE06+D3(BJ)": 1.92}, "binding of the last atom, against a lone adatom": {"r²SCAN+rVV10": 2.89, "PBEsol": 3.29, "rev-vdW-DF2": 3.22}, "energy per atom over the bulk metal": {"r²SCAN+rVV10": 2.8, "PBEsol": 2.77, "rev-vdW-DF2": 2.64}, "binding per atom, against free atoms": {"r²SCAN+rVV10": 4.78, "PBEsol": 5.6, "rev-vdW-DF2": 5.07, "HSE06+D3(BJ)": 4.41}, "binding against two clusters, of 4 and 2 atoms": {"r²SCAN+rVV10": 3.94, "PBEsol": 3.91, "rev-vdW-DF2": 3.76, "HSE06+D3(BJ)": 3.35}, "binding against two clusters, of 3 and 3 atoms": {"r²SCAN+rVV10": 3.78, "PBEsol": 4.36}}, "agreement_on_the_sign": {"heaped less flat, for the whole cluster (positive if flat is lower)": "all 4 methods agree", "binding per atom, against lone adatoms": "all 4 methods agree"}, "structures_in_r²SCAN+rVV10": {"surface_cell_ang": [[11.56, 0.0], [-1.57, 11.45]], "flat": {"shape": "three-dimensional", "raised_atoms": 0, "distances_between_neighbours_ang": [2.31, 2.32, 2.33, 2.34, 2.35, 2.36, 2.4, 3.28, 3.29], "each_atom's_nearest_in_the_slab_ang": ["H 3.09, H 3.18, H 3.36, N 3.51", "H 3.14, H 3.14, H 3.24, N 3.41", "N 2.16, N 2.33", "H 2.39, H 2.61", "N 2.12", "H 2.39, H 2.67"], "heights_over_the_clean_slab's_highest_atom_but_H_ang": [1.72, 1.65, 0.65, 0.87, 0.8, 0.9], "largest_move_of_a_slab_atom_but_H_ang": 0.33, "bader_charge_e": -0.39, "atoms'_Hirshfeld_moments_muB": [-0.3, -0.2, -0.5, -0.1, 0.2, 0.9], "moment_of_the_cell_muB": 0.0, "highest_filled_and_lowest_empty_level_on_the_mesh_from_the_vacuum_eV": [-4.38, -3.77], "binding_within_the_cluster_lifted_off_and_frozen_eV": 23.08, "binding_of_that_frozen_cluster_to_the_slab_eV": 5.19, "distance_to_its_periodic_image_ang": 7.3, "atoms_from_its_middle_ang": ["Ir -0.09 -1.13 0.62", "Ir 0.14 1.18 0.55", "Ir 2.23 0.93 -0.45", "Ir 2.03 -1.45 -0.23", "Ir -2.24 -0.94 -0.29", "Ir -2.07 1.42 -0.20"], "nearest_slab_atoms_ang": ["N -2.61 -2.86 -1.11", "N 2.55 2.97 -1.07", "N 4.47 0.94 -1.09", "H -1.24 0.87 -2.37", "H 1.01 -1.07 -2.36", "N -4.57 -0.86 -1.06", "H 2.77 -2.62 -2.45", "H 4.66 0.01 -0.73", "H -3.52 -3.21 -0.83", "H 1.75 3.54 -0.74", "H -3.05 2.46 -2.46", "H -1.91 -3.56 -0.81", "H -4.75 0.02 -0.59", "H 3.39 3.37 -0.66", "H 4.97 1.60 -0.49", "H -5.10 -1.58 -0.59", "H -0.45 3.97 -0.76", "H 0.15 -3.98 -0.56", "Si -2.42 -2.68 -2.87", "N -3.01 -1.14 -3.35", "Si 2.58 3.05 -2.85", "N 1.54 1.88 -3.55", "N 1.02 -0.93 -3.38", "N -1.16 0.96 -3.39"]}, "heaped": {"shape": "three-dimensional", "raised_atoms": 2, "distances_between_neighbours_ang": [2.33, 2.44, 2.47, 2.49, 2.5, 2.5, 2.51, 2.52, 2.57, 2.9, 3.01], "each_atom's_nearest_in_the_slab_ang": ["N 2.16, N 2.17, H 2.43", "H 2.77, H 2.84", "H 4.22", "N 2.18", "N 2.22", "N 2.18, N 2.24, Si 2.25"], "heights_over_the_clean_slab's_highest_atom_but_H_ang": [-0.84, 1.02, 2.11, 0.66, 0.7, 0.47], "largest_move_of_a_slab_atom_but_H_ang": 1.4, "bader_charge_e": -0.61, "atoms'_Hirshfeld_moments_muB": [0.0, 0.5, 0.9, 0.1, 0.4, 0.1], "moment_of_the_cell_muB": 2.0, "highest_filled_and_lowest_empty_level_on_the_mesh_from_the_vacuum_eV": [-3.48, -2.96], "binding_within_the_cluster_lifted_off_and_frozen_eV": 22.3, "binding_of_that_frozen_cluster_to_the_slab_eV": 6.36, "distance_to_its_periodic_image_ang": 8.1, "atoms_from_its_middle_ang": ["Ir -0.30 -0.17 -1.53", "Ir 1.08 -1.09 0.33", "Ir -0.85 0.04 1.42", "Ir -1.29 -1.86 -0.03", "Ir -0.53 1.87 0.01", "Ir 1.88 1.21 -0.21"], "nearest_slab_atoms_ang": ["N -1.81 0.41 -2.97", "N 0.45 -1.62 -2.96", "N -2.91 -3.20 -0.60", "N 2.82 3.16 -0.51", "N -0.39 3.99 -0.63", "N 3.93 0.41 -0.62", "Si 2.05 2.39 -2.12", "H 0.92 -2.15 -2.22", "N 0.93 1.24 -3.19", "H -2.48 0.89 -2.38", "H 3.80 -0.54 -0.26", "H -3.80 -2.78 -0.28", "H -2.79 -4.09 -0.13", "H 0.38 4.40 -0.12", "H 3.82 3.08 -0.31", "H 2.43 3.84 0.13", "Si 1.50 -0.34 -3.58", "H -1.23 4.50 -0.32", "Si -0.69 1.59 -3.62", "H 4.68 0.84 -0.07", "H -0.70 -4.73 -0.07", "Si 4.12 0.49 -2.38", "Si -2.99 -3.30 -2.37", "N 3.62 2.04 -2.88", "Si -0.22 4.26 -2.39"]}}, "states_in_HSE06+D3(BJ)": {"flat": {"moment_of_the_cell_muB": -2.0, "highest_filled_and_lowest_empty_level_on_the_mesh_from_the_vacuum_eV": [-4.49, -3.3]}, "heaped": {"moment_of_the_cell_muB": 2.0, "highest_filled_and_lowest_empty_level_on_the_mesh_from_the_vacuum_eV": [-3.73, -2.44]}, "clean slab": {"band_edges_from_the_vacuum_on_a_2x2_mesh_through_Gamma_eV": [-5.44, -0.76]}, "D3's_part_of_heaped_less_flat_which_can_jump_with_coordination_eV": -0.17}, "lone_adatom": {"binding_against_the_free_atom_eV": {"r²SCAN+rVV10": 2.49, "PBEsol": 3.45, "rev-vdW-DF2": 2.71, "HSE06+D3(BJ)": 2.5}, "in_r²SCAN+rVV10": {"each_atom's_nearest_in_the_slab_ang": ["N 2.12, N 2.14, H 2.20, N 2.31"], "heights_over_the_clean_slab's_highest_atom_but_H_ang": [-0.79], "largest_move_of_a_slab_atom_but_H_ang": 0.52, "bader_charge_e": -0.24, "atoms'_Hirshfeld_moments_muB": [0.8], "moment_of_the_cell_muB": 1.0, "highest_filled_and_lowest_empty_level_on_the_mesh_from_the_vacuum_eV": [-3.55, -1.52]}}, "free_atom's_unpaired_electrons": {"r²SCAN+rVV10": 3.0, "PBEsol": 3.0, "rev-vdW-DF2": 3.0, "HSE06+D3(BJ)": 3.0}, "bulk_metal_cohesive_energy_eV": {"r²SCAN+rVV10": 7.58, "PBEsol": 8.38, "rev-vdW-DF2": 7.71}, "clean_slab_in_r²SCAN+rVV10": {"band_edges_from_the_vacuum_on_a_2x2_mesh_through_Gamma_eV": [-4.8, -0.71]}, "other_runs": "Those of the lone adatom, the clean slab and the other references are in this pair's record of two atoms, and each smaller cluster's in its own.", "notes_on_the_results": {"doubts": ["The lone adatom lies 0.8 Å below the slab's highest atom but H, and so in the surface or a hollow of it.", "Under the flat cluster of 5, a slab atom over 4.5 Å away moved by 1.1 Å, so its energy may include a change of the surface itself.", "Under the heaped cluster of 5, a slab atom over 4.5 Å away moved by 1.0 Å, so its energy may include a change of the surface itself.", "Under the flat cluster, a slab atom over 4.5 Å away moved by 1.2 Å, so its energy may include a change of the surface itself.", "Under the heaped cluster, a slab atom over 4.5 Å away moved by 1.0 Å, so its energy may include a change of the surface itself.", "An atom of the heaped cluster lies 0.8 Å below the slab's highest atom but H, and so in the surface or a hollow of it.", "With 1, 2, 3, 4 and 5 Ir a reacted structure lies lower in r²SCAN+rVV10, so the intact ones that the energies use are only metastable.", "The program questioned the state or energy of the flat cluster in r²SCAN+rVV10 (unconfirmed_state)."]}, "run_times": ["relaxations with a learned potential, and not DFT, 5 runs (126 atoms): 1 to 42 s each on one shared H100.", "search for a cluster's structures on the learned potential PET-MAD-S v1.6.0 (126 atoms): 1,000 s on 8 vCPUs (Intel Xeon).", "search for a cluster's structures on the learned potential PET-OMat-S v1.0.0 (126 atoms): 929 s on 8 vCPUs (Intel Xeon).", "r²SCAN+rVV10 points of a first look at a cluster, in the DFT code, 8 runs (126 atoms): 157 to 336 s each on 8 vCPUs (AMD EPYC, Intel Xeon).", "r²SCAN+rVV10 points of a first look at a cluster (first steps chosen on PET-OMat-S v1.0.0, corrected to them), in the DFT code, 9 runs (126 atoms): 127 to 459 s each on 8 vCPUs (AMD EPYC, Intel Xeon).", "r²SCAN+rVV10 points of a first look at a cluster (first steps chosen on PET-MAD-S v1.6.0, corrected to them), in the DFT code, 8 runs (126 atoms): 176 to 385 s each on 8 vCPUs (AMD EPYC, Intel Xeon).", "r²SCAN+rVV10 points that relax a cluster, in the DFT code, 5 runs (126 atoms): 111 to 456 s each on 8 vCPUs (AMD EPYC, Intel Xeon).", "r²SCAN+rVV10 points that relax a cluster (first steps chosen on PET-OMat-S v1.0.0, corrected to them), in the DFT code (126 atoms): 457 s on 8 vCPUs (Intel Xeon).", "r²SCAN+rVV10 points that relax a cluster, with the search for lower states, in the DFT code, 2 runs (126 atoms): 986 to 2,249 s each on 16 vCPUs (AMD EPYC).", "r²SCAN+rVV10 points that relax a cluster, with the search for lower states (first steps chosen on PET-OMat-S v1.0.0, corrected to them), in the DFT code (126 atoms): 719 s on 16 vCPUs (AMD EPYC).", "search for a cluster's structures at the lone adatom's depth, on the learned potential PET-MAD-S v1.6.0 (126 atoms): 235 s on 16 vCPUs (AMD EPYC).", "search for a cluster's structures at the lone adatom's depth, on the learned potential PET-OMat-S v1.0.0 (126 atoms): 210 s on 16 vCPUs (Intel Xeon).", "PBEsol points that relax a cluster, with the search for lower states, in the DFT code (126 atoms): 616 s on 16 vCPUs (AMD EPYC).", "rev-vdW-DF2 points that relax a cluster, with the search for lower states, in the DFT code (126 atoms): 534 s on 16 vCPUs (AMD EPYC).", "HSE06+D3(BJ) single point of a cluster on its slab, with the search for lower states, in the DFT code, 2 runs (126 atoms): 3,432 to 5,040 s each on 32 vCPUs (AMD EPYC).", "r²SCAN+rVV10 single points of a cluster lifted off its slab, with the search for lower states, in the DFT code, 2 runs (6 atoms): 531 to 996 s each on 8 vCPUs (Intel Xeon).", "PBEsol points that relax a cluster, with the search for lower states (first steps chosen on PET-OMat-S v1.0.0, corrected to them), in the DFT code (126 atoms): 708 s on 16 vCPUs (AMD EPYC).", "rev-vdW-DF2 points that relax a cluster, with the search for lower states (first steps chosen on PET-OMat-S v1.0.0, corrected to them), in the DFT code (126 atoms): 450 s on 16 vCPUs (AMD EPYC)."]}